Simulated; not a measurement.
{"property": "local vibrational modes of a defect", "host": "silicon", "formula": "Si", "defect": "Sb on a site of Si paired with an interstitial N", "symbol": "Sb_Si–N_i", "charge": "+2", "space_group_of_the_host": "Fd-3m", "series": ["Local modes of an interstitial N paired with another defect, in silicon", "Local modes of Sb_Si–N_i in silicon, by charge", "Local modes of Sb_Si–N_i(+2) across hosts"], "method": "Every value is calculated by DFT, and not measured, in the plane-wave PAW program VASP 6.6.1, and is in the meta-GGA r²SCAN unless it's under another method's name. The cell has 216 sites, on the lattice of r²SCAN in our DFT code, with one mean-value k-point, a cutoff of 500 eV and the PAW files N_GW_new, Sb_GW and Si. Its charge has a uniform background, and its forces no correction for that. Each run began with a rough one in PBEsol, from neutral atoms, whose mismatch in charge can set off a BRMIX warning there. The form and spin that it starts from were the lowest at this charge in HSE06, in a search of many sites, shapes and spins in our DFT code, on an earlier build, in which this charge is stable for some Fermi levels. That leaves out states whose carrier spreads into the host's bands. Such a search misses a lower form in about 4% of cases. r²SCAN relaxed that start, and moved the light atom (N#1) by ±0.02 Å along three axes. The other force constants began as the perfect supercell's in r²SCAN, with guessed springs for new bonds. Those that a local mode needs were then calculated, by further moves along it, until at least 95% of it lay along calculated moves. That analysis is by our own code. To compare methods, r²SCAN, the screened hybrid HSE06 and the GGAs PBEsol and RPBE were each set to relax the defect in a cell of 64 sites with one k-point, and to move it there along the highest of those modes, up to three (only the highest of a degenerate set), allowing for a small change in their shape. All keep that one lattice. Each method's own would change its values. There is no dispersion term, spin–orbit coupling, temperature or zero-point expansion of the lattice.", "lab_check": "For modes of heavier atoms, r²SCAN passed a check against 45 measured lines in semiconductors, with none in an oxide. It found no mode for one. Its harmonic values of the rest were 2.0% off on average and 9% at worst, and its changes between defects in one host were 8% off, with the right sign in 269 of the 270 that were over 3%. HSE06 was about 2% off, and PBEsol and RPBE 3 to 4% too low. Over both H and heavier atoms, 45 isotope shifts were 4.6% off. Most of the measured lines were read in abstracts, reviews and tables, and no mode in a gap of the host's bands was among them.", "known_error": "In four defects in silicon, a 2×2×2 k-mesh changed the local modes in this cell by at most 1.3%. But it changed the two of H beside Pt by 6% and 25%, and H beside Ag didn't converge on it, so a defect with a deep level and a soft bond can be much further off. Harder PAW files at 950 eV changed 115 defects' modes by 0.5% on average and 7% at most. Moving every atom changed three defects' by at most 0.2%. A mode near a band's edge can count as local in one cell and not in another, and one can be missed if it's weakly localised, above all in a gap, or if it lies mostly on a displaced neighbour. Under 1,000 cm⁻¹ HSE06's values, which come from its forces, are now and then rough. ", "definitions": "A local mode here lies outside the perfect crystal's phonon bands (over 1% above their top, or in a gap and 2.5% clear of them), and has at least 30% of its kinetic energy on the light atoms and their neighbours. The defect's other atoms may have modes of their own, which are given apart, and only where they were calculated and lie over 2% above the bands. The point group is that of the atoms within about 3 Å of the defect, to 0.05 Å. Modes that it makes degenerate are given as one, at their mean, since the cell's shape and its k-points can split them, and can lower the point group too. Wavenumbers are harmonic unless they're called anharmonic, and are for each element's commonest isotope. Whether a mode shows in infrared absorption or Raman scattering isn't calculated. A light atom's force constants and own wavenumbers are with every other atom held, along its three principal axes, and aren't lines of a spectrum. Its quartiles are those of the wavenumbers among which its kinetic energy along that axis is shared once all atoms move. Inside the host's bands these are rough, since they rest mostly on the perfect crystal's force constants, and are no sharp lines. A small v is a vacancy.", "notes": ["In the search this charge was not stable in r²SCAN, so it may not occur in equilibrium."], "structure_in_r²SCAN": {"shape": "One N lies between the sites, with 3 Si at 1.70 to 1.79 Å. One Sb lies on a 4-fold site of Si, with 4 Si at 2.58 to 2.70 Å. Those two atoms are 3.81 Å apart.", "point_group": "Cs", "atoms_Å": {"N#1": "0.000 0.000 0.000", "Si#2": "1.699 0.071 0.062", "Si#3": "-0.689 1.133 1.135", "Si#4": "-0.541 -1.203 -1.204", "Sb#5": "1.060 2.592 2.584"}, "largest_force_left_eV/Å": 0.009}, "electrons_in_r²SCAN": {"net_spin_μB": 0, "least_gap_within_one_spin_at_the_k_point_eV": 0.55, "energies_of_other_net_spins_above_it_unrelaxed_with_64_sites_and_one_k_point_eV": {"2 μB": 0.82}}, "top_of_the_host's_phonon_bands_in_r²SCAN": "519 cm⁻¹, from the force constants of a perfect cell of 216 sites.", "local_modes": [{"r²SCAN_wavenumber_cm⁻¹": 877, "degeneracy": 1, "lies": "69% above the host's phonon bands", "motion": "It mainly stretches Si#2–N#1.", "shares_of_its_kinetic_energy": {"N#1": 0.73, "Si#2": 0.24, "Si#3": 0.03}, "moves_for_a_longest_of_1": {"N#1": "-0.96 0.19 0.20", "Si#2": "0.41 0.01 0.01", "Si#3": "0.07 -0.08 -0.08"}, "changes_of_bonds_with_those_moves": {"N#1–Si#2": 1.35, "N#1–Si#3": -0.76}, "direction_of_N#1's_move": "16° from a ⟨100⟩ direction", "isotopes_in_r²SCAN": [{"change": "¹⁵N in place of ¹⁴N at N#1", "wavenumber_cm⁻¹": 855, "shift_cm⁻¹": -21.4}, {"change": "³⁰Si in place of ²⁸Si at Si#2", "wavenumber_cm⁻¹": 870, "shift_cm⁻¹": -6.8}], "by_method_with_64_sites_and_one_k_point_cm⁻¹": {"r²SCAN": 883, "HSE06": 900, "PBEsol": 841, "RPBE": 853}, "methods'_range_as_%_of_their_mean": 6.8}, {"r²SCAN_wavenumber_cm⁻¹": 841, "degeneracy": 1, "lies": "62% above the host's phonon bands", "shares_of_its_kinetic_energy": {"N#1": 0.77, "Si#3": 0.12, "Si#4": 0.07, "Si#2": 0.04}, "moves_for_a_longest_of_1": {"N#1": "0.24 0.69 0.68", "Si#2": "-0.15 -0.01 -0.01", "Si#3": "0.11 -0.18 -0.18", "Si#4": "-0.07 -0.14 -0.14"}, "changes_of_bonds_with_those_moves": {"N#1–Si#2": -0.45, "N#1–Si#3": -1.07, "N#1–Si#4": 1.21}, "direction_of_N#1's_move": "14° from a ⟨110⟩ direction", "isotopes_in_r²SCAN": [{"change": "¹⁵N in place of ¹⁴N at N#1", "wavenumber_cm⁻¹": 819, "shift_cm⁻¹": -21.9}], "by_method_with_64_sites_and_one_k_point_cm⁻¹": {"r²SCAN": 854, "HSE06": 855, "PBEsol": 864, "RPBE": 839}, "methods'_range_as_%_of_their_mean": 3.0}], "light_atoms_in_r²SCAN": [{"atom": "N#1", "neighbours_Å": {"Si#2": 1.702, "Si#3": 1.745, "Si#4": 1.786}, "principal_axes": [{"axis": "-0.72 0.48 0.49", "force_constant_eV/Å²": 30.3, "own_wavenumber_cm⁻¹": 767, "quartiles_cm⁻¹": [840, 880, 880]}, {"axis": "0.69 0.52 0.51", "force_constant_eV/Å²": 28.6, "own_wavenumber_cm⁻¹": 745, "quartiles_cm⁻¹": [520, 840, 840]}, {"axis": "0.01 -0.71 0.71", "force_constant_eV/Å²": 3.55, "own_wavenumber_cm⁻¹": 263, "quartiles_cm⁻¹": [200, 270, 270]}]}], "bonds_by_method_with_64_sites_and_one_k_point_Å": {"mean from N#1 to Si#2 and Si#3": {"r²SCAN": 1.721, "HSE06": 1.718, "PBEsol": 1.73, "RPBE": 1.734}}, "host_crystal": {"primitive_cell_Å": ["0.0000 2.7221 -2.7221", "-2.7221 -2.7221 0.0000", "0.0000 2.7221 2.7221"], "supercell_matrices": {"216 sites": [[-3, -6, -3], [-3, 0, 3], [-3, 0, -3]], "64 sites": [[-2, -4, -2], [-2, 0, 2], [-2, 0, -2]]}}, "run_times": ["r²SCAN relaxation, force constants and local modes, in VASP, in the main cell (217 atoms): 3,059 s on 32 vCPUs (AMD EPYC).", "r²SCAN relaxation and displacements, in VASP, in the small cell (65 atoms): 382 s on 16 vCPUs (AMD EPYC).", "HSE06 relaxation and displacements, in VASP, in the small cell (65 atoms): 679 s on 16 vCPUs (AMD EPYC).", "PBEsol relaxation and displacements, in VASP, in the small cell (65 atoms): 93 s on 16 vCPUs (Intel Xeon).", "RPBE relaxation and displacements, in VASP, in the small cell (65 atoms): 138 s on 16 vCPUs (Intel Xeon).", "r²SCAN single point at another spin, in VASP, in the small cell (65 atoms): 87 s on 16 vCPUs (AMD EPYC)."]}